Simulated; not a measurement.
{"formula": "ZrV(PO4)3", "space_group": "R3c", "property": "band gap", "method": {"name": "HSE06, without phonons or spin–orbit coupling, but for the values that name the coupling", "program": "dft", "known_error": "In our tests on 25 oxides of early transition metals to which it gave 2 to 4 eV, HSE06 missed the measured gap, mostly an edge of absorption, by 0.4 eV on average, and was usually too wide."}, "notes": ["Coordinates of k are in the reciprocal axes of the conventional cell."], "values": {"band_gap_eV": 2.61, "gap_type": "direct", "valence_top_at": "zone-boundary point k = (0, 0.5, 1)", "conduction_bottom_at": "zone-boundary point k = (0, 0.5, 1)", "least_direct_gap_eV": 2.61, "band_gap_with_spin_orbit_eV": 2.6}, "structure": {"cell": {"a": 8.657, "c": 21.88}, "sites": [["Zr", "6a", 0, 0, -0.0036], ["V", "6a", 0, 0, 0.2205], ["P", "18b", 0.0695, 0.3764, 0.2784], ["O", "18b", 0.0079, 0.1894, 0.5547], ["O", "18b", 0.0621, 0.194, 0.2679], ["O", "18b", 0.1245, 0.4539, 0.6204], ["O", "18b", 0.1888, 0.4645, 0.3345]], "relaxed_in": "r²SCAN", "starting_structure": "a guess, made by putting other elements into a known structure and scaling its cell"}, "ground_state": {"method": "r²SCAN", "program": "dft", "energy_above_hull_meV_per_atom": 52, "band_gap_eV": 1.64, "magnetic_order": "none"}, "notes_on_the_results": {"notes": ["The valence bands are as high at Γ, to within 0.01 eV.", "The gap with spin–orbit coupling is HSE06's, less the 0.01 eV that the coupling takes from the gap in r²SCAN on this structure."]}, "run_times": {"this_property": ["HSE06 single point with band energies (34 atoms, 3×3×3 k-mesh, bands at 3 k-points): 72 s on 16 vCPUs (AMD EPYC).", "r²SCAN+SOC single point with band energies (34 atoms, 3×3×3 k-mesh, with a search for the band edges over many further k-points): 70 s on 16 vCPUs (AMD EPYC).", "Together these used 38 vCPU-minutes.", "Of these, the runs added for a study of the band edges with spin–orbit coupling (methods run: r²SCAN+SOC) used 19 vCPU-minutes.", "A calculation may also rest on runs that weren't added for it."]}}